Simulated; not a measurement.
{"material": "Pnma PtSi(100) on Cmc2₁ Al₄CO₄(010)", "family": "metals on semiconductors and insulators", "design": {"substrate": "Al4CO4", "film": "PtSi", "fit": 1}, "method": "One abrupt interface between two stoichiometric slabs in vacuum, at 0 K, with the film strained to the substrate. Indices are on the axes of each space group's standard setting. Each crystal was relaxed beforehand in r²SCAN+rVV10 in VASP. The learned potential PET-MAD ranked its faces and endings, and with D3 chose the arrangement, and but for magnetic metals and some other magnets set the film's thinning and inner displacements and each slab's far face, which DFT holds as they are. r²SCAN+rVV10 in our DFT code (PAW, 480 eV, dipole correction) relaxed up to 6 Å on each side of the interface, and the same atoms of each slab alone, for up to three pairs of endings. The values are those of the pair with the highest work of separation less the cost of its two cuts, which is the potential's less what the bare slabs gain in DFT. Band edges are those of the unstrained bulk crystals in HSE06, plus any spin–orbit shift from r²SCAN in VASP, lined up by the atoms' potentials in each slab's middle, and followed to the interface along any field there.", "check_against_measurements": {"summary": "The barriers were compared with published measurements on 249 pairs, whatever face was measured and with a pair's two barriers related by its measured gap, and were 0.45 eV off for electrons and 0.53 for holes (root mean square), with the largest misses on wide gaps. Their differences between two substrates under one metal beat predicting none, though for electrons only narrowly without the gaps of over 5 eV, but those between two metals on one substrate didn't: they were 0.44 eV off against 0.38, though 70% of those measured at 0.2 eV or more had the right sign. The works were compared with those of 62 pairs, mostly from liquid drops on ceramics or glass and then raised by 28% (the median by which the solid metals' calculated surface energies exceed their liquids' measured surface tensions), and were 0.76 J/m² too high on average, most of all on nitrides, SiC and diamond, and their differences were worse than predicting none (1.04 against 0.54 J/m²). The dipole is unchecked. Where two metals' barriers were calculated to differ by 0.65 eV or more, the measured difference was typically a third of that, so a ranking of metals is the calculation's, and may not hold in real contacts. The 25 electron barriers that were calculated at 0.6 eV or less, with 1.5 eV or more for holes, were 0.5 eV too low on average. About a fifth of the library was added after this comparison: most of its magnets, ordered alloys and semimetals, every crystal of over 24 atoms, and those with Pr, Nd or a noble gas. Eleven electron barriers with those metals, seven of them Cr's, were then 0.77 eV off, or 0.43 without Cr on BN, which was 2.2 eV too low. Three more were stopped unfinished.", "properties": {"electron barrier": {"bar": "missed, with an error in a change of substrate of 0.63 eV, against a bar of 0.40 and 1.31 for predicting no change", "least_change_taken_as_resolved": "0.65 eV"}, "hole barrier": {"bar": "missed, with an error in a change of substrate of 0.80 eV, against a bar of 0.40 and 1.71 for predicting no change", "least_change_taken_as_resolved": "0.8 eV"}}, "failed": {"a barrier's change between two metals on one substrate": "an error of 0.44 eV, against a bar of 0.40 and 0.38 for predicting no change", "work of separation": "an error in a change of 1.04 J/m², against a bar of 0.45 and 0.54 for predicting no change"}}, "known_limit": "Against measurements of liquid metals on crystals with a gap, this method's works of separation did worse than predicting no change. They are those of ideal, clean faces, and can be many times the measured ones, above all on diamond, SiC and nitrides.", "warnings": ["Nothing tests how far the two crystals would react in time, or whether this interface could be grown. Other faces, endings or oxygen contents can give very different values."], "substrate": {"formula": "Al4CO4", "space_group": "Cmc2_1", "lattice_lengths_A": [5.732, 8.5, 9.073], "face": "(010)", "cells_in_the_ending": 1, "outer_planes_before_relaxing": "O, Al₂C at 1.1 Å, Al at 1.7 Å, AlO₃ at 2.1 Å", "on_the_relaxed_bare_face": "each element's outermost atom lies at a depth of 0.0 Å for O, 0.5 Å for C and 0.8 Å for Al", "hse06_gap_eV": 5.21, "r2scan_rvv10_gap_without_spin_orbit_coupling_eV": 4.27, "spin_orbit_coupling_included": false, "bare_ionisation_energy_eV": 8.25, "bare_electron_affinity_eV": 3.04}, "film": {"formula": "PtSi", "space_group": "Pnma", "lattice_lengths_A": [5.611, 3.606, 5.932], "face": "(100)", "cells_in_the_ending": 1, "outer_planes_before_relaxing": "Si, Pt₂ at 1.0 Å, Si at 2.0 Å, Si at 2.8 Å", "on_the_relaxed_bare_face": "each element's outermost atom lies at a depth of 0.0 Å for Si and 0.8 Å for Pt", "note": "The lattice lengths are the unstrained crystal's, and the bare levels the strained film's.", "bare_work_function_eV": 5.14}, "fit": "5 cells of PtSi(100) on 2 of Al₄CO₄(010), with [001] along [100], in 104.0 Å² and 280 atoms; the film is strained by +0.6% and −3.4% in the plane and +1.5% along its normal", "values": {"electron_barrier_eV": 1.85, "hole_barrier_eV": 3.36, "work_of_separation_J_per_m2": 1.18, "shortest_distance_across_A": 1.83, "interface_dipole_eV": 0.25}, "standard_errors": {}, "definitions": {"electron_barrier_eV": "The substrate's conduction edge less the Fermi level.", "hole_barrier_eV": "The Fermi level less the substrate's valence edge.", "work_of_separation_J_per_m2": "The energy to part the interface into two relaxed slabs, with the film still strained.", "shortest_distance_across_A": "The shortest distance between an atom of the substrate and one of the film.", "interface_dipole_eV": "How far joining raises the film's levels against the substrate's, from where a common vacuum level puts them."}, "search": ["the learned potential PET-MAD, with D3's dispersion, relaxed 32 placings, and has a work of separation of 1.19 J/m² for this one", "Al₄CO₄ ends, before relaxing and in one cell of its face, in O, Al₂C at 1.1 Å, Al at 1.7 Å, AlO₃ at 2.1 Å", "PtSi ends, before relaxing and in one cell of its face, in Si, Pt₂ at 1.0 Å, Si at 2.0 Å, Si at 2.8 Å"], "other_endings": [], "bonding": "shortest distance across 1.83 Å (Si–C, the film's atom first); contacts within 1.17 times their covalent radii and 0.7 Å of both atoms' shortest: Si–C 1.9 per nm² at 1.83–1.84 Å, Pt–O 1.0 per nm² at 2.30 Å, Si–Al 1.0 per nm² at 2.58 Å, Pt–Al 1.0 per nm² at 2.71 Å", "structure": {"cell_A": [[5.732, 0.0, 0.0], [0.0, 18.146, 0.0], [0.0, 0.0, 50.4]], "symbols": "O C Al Al Al O O Al O O Al O O Al Al Al O C C O Al Al Al O O Al O O Al O O Al Al Al O C C O Al Al Al O O Al O O Al O O Al Al Al O C C O Al Al Al O O Al O O Al O O Al Al Al O C C O Al Al Al O O Al O O Al O O Al Al Al C O O C Al Al Al O O Al O O Al O O Al Al Al O C C O Al Al Al O O Al O O Al O O Al Al Al O C C O Al Al Al O O Al O O Al O O Al Al Al O C C O Al Al Al O O Al O O Al O O Al Al Al O C C O Al Al Al O O Al O O Al O O Al Al Al C O Si Pt Pt Si Si Pt Pt Si Si Pt Pt Si Si Pt Pt Si Si Pt Pt Si Si Pt Pt Si Si Pt Pt Si Si Pt Pt Si Si Pt Pt Si Si Pt Pt Si Si Pt Pt Si Si Pt Pt Si Si Pt Pt Si Si Pt Pt Si Si Pt Pt Si Si Pt Pt Si Si Pt Pt Si Si Pt Pt Si Si Pt Pt Si Si Pt Pt Si Si Pt Pt Si Si Pt Pt Si Si Pt Pt Si Si Pt Pt Si Si Pt Pt Si", "substrate_atoms": 180, "positions_from_the_learned_potential_A": [[2.86, 0.69, 7.41], [5.73, 2.74, 7.93], [4.2, 1.73, 8.19], [1.53, 1.73, 8.19], [2.86, 8.58, 8.87], [4.37, 0.25, 9.29], [1.36, 0.25, 9.29], [0.0, 4.03, 9.23], [2.86, 2.65, 9.02], [2.86, 7.09, 9.84], [5.73, 9.03, 10.3], [1.37, 4.74, 10.13], [4.36, 4.73, 10.14], [2.86, 3.7, 10.41], [1.55, 6.36, 10.92], [4.18, 6.36, 10.92], [5.73, 1.39, 11.35], [5.73, 7.39, 11.32], [2.86, 2.95, 12.21], [2.86, 5.92, 12.13], [1.32, 1.9, 12.5], [4.41, 1.9, 12.5], [0.0, 8.34, 13.02], [1.46, 0.3, 13.32], [4.27, 0.3, 13.32], [2.87, 4.53, 13.36], [0.0, 2.71, 13.38], [0.0, 7.24, 14.38], [2.87, 9.06, 14.4], [4.27, 4.84, 14.44], [1.46, 4.84, 14.44], [0.0, 3.8, 14.75], [4.42, 6.43, 15.28], [1.31, 6.43, 15.28], [2.87, 1.41, 15.53], [2.87, 7.48, 15.54], [0.0, 2.94, 16.47], [0.0, 5.94, 16.48], [4.18, 1.9, 16.73], [1.55, 1.9, 16.73], [2.87, 8.34, 17.27], [4.33, 0.3, 17.57], [1.4, 0.3, 17.57], [0.0, 4.53, 17.61], [2.87, 2.71, 17.63], [2.87, 7.24, 18.63], [0.0, 9.06, 18.65], [1.4, 4.84, 18.69], [4.33, 4.84, 18.69], [2.87, 3.8, 19.0], [1.55, 6.43, 19.53], [4.18, 6.43, 19.53], [0.0, 1.41, 19.78], [0.0, 7.48, 19.79], [2.87, 2.94, 20.72], [2.87, 5.94, 20.73], [1.31, 1.9, 20.98], [4.42, 1.9, 20.98], [0.0, 8.34, 21.52], [1.46, 0.3, 21.82], [4.27, 0.3, 21.82], [2.87, 4.53, 21.86], [0.0, 2.71, 21.88], [0.0, 7.24, 22.88], [2.87, 9.06, 22.9], [4.27, 4.84, 22.94], [1.46, 4.84, 22.94], [0.0, 3.79, 23.23], [4.41, 6.43, 23.78], [1.31, 6.43, 23.8], [2.88, 1.42, 24.05], [2.86, 7.49, 24.05], [0.01, 2.83, 24.9], [5.71, 5.89, 24.94], [4.17, 1.86, 25.27], [1.59, 1.86, 25.28], [2.93, 8.3, 25.82], [4.38, 0.24, 26.04], [1.45, 0.24, 26.08], [5.73, 4.4, 25.98], [2.88, 2.51, 26.35], [2.98, 7.12, 27.09], [0.06, 8.96, 27.32], [1.46, 4.68, 26.87], [4.36, 4.58, 27.05], [2.83, 3.76, 27.65], [1.63, 6.19, 27.79], [4.22, 6.11, 27.95], [0.07, 7.17, 28.12], [2.83, 5.31, 28.8], [2.86, 9.77, 7.41], [5.73, 11.82, 7.93], [4.2, 10.8, 8.19], [1.53, 10.8, 8.19], [2.86, 17.65, 8.87], [4.37, 9.32, 9.29], [1.36, 9.32, 9.29], [0.0, 13.1, 9.23], [2.86, 11.72, 9.02], [2.86, 16.16, 9.84], [5.73, 18.1, 10.3], [1.37, 13.81, 10.13], [4.36, 13.81, 10.14], [2.86, 12.77, 10.41], [1.55, 15.44, 10.92], [4.18, 15.43, 10.92], [5.73, 10.47, 11.35], [5.73, 16.46, 11.32], [2.86, 12.02, 12.21], [2.86, 14.99, 12.13], [1.32, 10.97, 12.5], [4.41, 10.97, 12.5], [0.0, 17.41, 13.02], [1.46, 9.37, 13.32], [4.27, 9.37, 13.32], [2.87, 13.6, 13.36], [0.0, 11.78, 13.38], [0.0, 16.32, 14.38], [2.87, 18.14, 14.4], [4.27, 13.91, 14.44], [1.46, 13.91, 14.44], [0.0, 12.87, 14.75], [4.42, 15.5, 15.28], [1.31, 15.5, 15.28], [2.87, 10.48, 15.53], [2.87, 16.55, 15.54], [0.0, 12.02, 16.47], [0.0, 15.02, 16.48], [4.18, 10.97, 16.73], [1.55, 10.97, 16.73], [2.87, 17.41, 17.27], [4.33, 9.37, 17.57], [1.4, 9.37, 17.57], [0.0, 13.6, 17.61], [2.87, 11.78, 17.63], [2.87, 16.32, 18.63], [0.0, 18.14, 18.65], [1.4, 13.91, 18.69], [4.33, 13.91, 18.69], [2.87, 12.87, 19.0], [1.55, 15.5, 19.53], [4.18, 15.5, 19.53], [0.0, 10.48, 19.78], [0.0, 16.55, 19.79], [2.87, 12.02, 20.72], [2.87, 15.02, 20.73], [1.31, 10.97, 20.98], [4.42, 10.97, 20.98], [0.0, 17.41, 21.52], [1.46, 9.37, 21.82], [4.27, 9.37, 21.82], [2.87, 13.6, 21.86], [0.0, 11.78, 21.88], [0.0, 16.32, 22.88], [2.87, 18.14, 22.9], [4.27, 13.91, 22.94], [1.46, 13.91, 22.94], [0.0, 12.86, 23.25], [4.4, 15.51, 23.76], [1.31, 15.51, 23.78], [2.9, 10.44, 24.15], [2.86, 16.55, 24.07], [0.04, 11.94, 24.96], [5.7, 15.02, 24.91], [4.23, 10.9, 25.35], [1.6, 10.91, 25.36], [2.93, 17.32, 25.87], [4.42, 9.31, 26.17], [1.45, 9.32, 26.19], [0.05, 13.58, 25.97], [2.93, 11.67, 26.37], [3.06, 16.29, 27.29], [0.03, 17.97, 27.01], [1.55, 13.97, 26.74], [4.49, 13.9, 27.09], [2.96, 13.09, 27.39], [1.66, 15.36, 27.89], [4.33, 15.34, 28.3], [0.17, 16.49, 28.12], [2.8, 14.28, 28.8], [1.21, 12.07, 42.99], [2.46, 13.88, 42.17], [4.73, 12.07, 42.07], [0.23, 13.88, 41.22], [3.05, 12.07, 40.33], [1.75, 13.89, 39.31], [5.3, 12.07, 39.21], [4.0, 13.89, 38.34], [1.18, 12.07, 37.43], [2.47, 13.88, 36.48], [4.65, 12.07, 36.4], [0.21, 13.87, 35.45], [3.1, 12.05, 34.58], [1.83, 13.88, 33.7], [5.37, 12.06, 33.58], [4.08, 13.86, 32.63], [1.05, 11.97, 31.62], [2.3, 13.86, 30.99], [4.55, 11.85, 30.69], [5.71, 13.81, 30.11], [1.21, 15.7, 42.99], [2.46, 17.51, 42.17], [4.73, 15.7, 42.07], [0.23, 17.51, 41.22], [3.05, 15.7, 40.33], [1.75, 17.52, 39.31], [5.3, 15.7, 39.21], [4.0, 17.52, 38.34], [1.18, 15.7, 37.43], [2.47, 17.51, 36.48], [4.65, 15.7, 36.4], [0.21, 17.5, 35.45], [3.1, 15.72, 34.58], [1.82, 17.52, 33.69], [5.38, 15.71, 33.66], [4.04, 17.55, 32.61], [1.15, 15.81, 31.73], [2.37, 17.61, 30.84], [4.56, 15.76, 30.96], [0.16, 17.38, 29.74], [1.21, 1.18, 42.99], [2.46, 3.0, 42.17], [4.73, 1.18, 42.07], [0.23, 3.0, 41.22], [3.05, 1.19, 40.33], [1.75, 3.0, 39.31], [5.3, 1.19, 39.21], [4.0, 3.0, 38.34], [1.18, 1.18, 37.43], [2.47, 2.99, 36.48], [4.65, 1.18, 36.4], [0.21, 2.99, 35.45], [3.14, 1.21, 34.51], [1.82, 3.01, 33.59], [5.38, 1.21, 33.43], [4.06, 2.99, 32.48], [0.94, 1.23, 31.4], [2.48, 2.89, 30.64], [4.68, 1.25, 30.04], [0.35, 3.05, 29.53], [1.21, 4.81, 42.99], [2.46, 6.63, 42.17], [4.73, 4.81, 42.07], [0.23, 6.63, 41.22], [3.05, 4.82, 40.33], [1.75, 6.63, 39.31], [5.3, 4.81, 39.21], [4.0, 6.63, 38.34], [1.18, 4.81, 37.43], [2.47, 6.62, 36.48], [4.65, 4.81, 36.4], [0.21, 6.61, 35.45], [3.14, 4.76, 34.53], [1.83, 6.56, 33.71], [5.37, 4.78, 33.53], [4.09, 6.62, 32.58], [1.24, 4.76, 31.62], [2.33, 6.77, 30.94], [4.82, 4.8, 30.63], [0.08, 6.88, 29.94], [1.21, 8.44, 42.99], [2.46, 10.25, 42.17], [4.73, 8.44, 42.07], [0.23, 10.25, 41.22], [3.05, 8.45, 40.33], [1.75, 10.26, 39.31], [5.3, 8.44, 39.21], [4.0, 10.26, 38.34], [1.18, 8.44, 37.43], [2.47, 10.25, 36.48], [4.65, 8.44, 36.4], [0.21, 10.24, 35.45], [3.1, 8.4, 34.56], [1.82, 10.23, 33.66], [5.38, 8.41, 33.62], [4.01, 10.27, 32.62], [1.06, 8.58, 31.67], [2.26, 10.27, 30.65], [4.52, 8.65, 30.82], [0.13, 10.23, 29.53]], "relaxed_positions_A": [[2.86, 0.69, 7.41], [5.73, 2.74, 7.93], [4.2, 1.73, 8.19], [1.53, 1.73, 8.19], [2.86, 8.58, 8.87], [4.37, 0.25, 9.29], [1.36, 0.25, 9.29], [0.0, 4.03, 9.23], [2.86, 2.65, 9.02], [2.86, 7.09, 9.84], [5.73, 9.03, 10.3], [1.37, 4.74, 10.13], [4.36, 4.73, 10.14], [2.86, 3.7, 10.41], [1.55, 6.36, 10.92], [4.18, 6.36, 10.92], [5.73, 1.39, 11.35], [5.73, 7.39, 11.32], [2.86, 2.95, 12.21], [2.86, 5.92, 12.13], [1.32, 1.9, 12.5], [4.41, 1.9, 12.5], [0.0, 8.34, 13.02], [1.46, 0.3, 13.32], [4.27, 0.3, 13.32], [2.87, 4.53, 13.36], [0.0, 2.71, 13.38], [0.0, 7.24, 14.38], [2.87, 9.06, 14.4], [4.27, 4.84, 14.44], [1.46, 4.84, 14.44], [0.0, 3.8, 14.75], [4.42, 6.43, 15.28], [1.31, 6.43, 15.28], [2.87, 1.41, 15.53], [2.87, 7.48, 15.54], [0.0, 2.94, 16.47], [0.0, 5.94, 16.48], [4.18, 1.9, 16.73], [1.55, 1.9, 16.73], [2.87, 8.34, 17.27], [4.33, 0.3, 17.57], [1.4, 0.3, 17.57], [0.0, 4.53, 17.61], [2.87, 2.71, 17.63], [2.87, 7.24, 18.63], [0.0, 9.06, 18.65], [1.4, 4.84, 18.69], [4.33, 4.84, 18.69], [2.87, 3.8, 19.0], [1.55, 6.43, 19.53], [4.18, 6.43, 19.53], [0.0, 1.41, 19.78], [0.0, 7.48, 19.79], [2.87, 2.94, 20.72], [2.87, 5.94, 20.73], [1.31, 1.9, 20.98], [4.42, 1.9, 20.98], [0.0, 8.34, 21.52], [1.46, 0.3, 21.82], [4.27, 0.3, 21.82], [2.87, 4.53, 21.86], [0.0, 2.71, 21.88], [0.0, 7.24, 22.88], [2.87, 9.06, 22.9], [4.27, 4.84, 22.94], [1.46, 4.84, 22.94], [0.0, 3.79, 23.23], [4.41, 6.43, 23.78], [1.31, 6.43, 23.79], [2.88, 1.43, 24.05], [2.86, 7.49, 24.05], [0.01, 2.82, 24.9], [5.71, 5.89, 24.94], [4.17, 1.86, 25.28], [1.59, 1.86, 25.27], [2.92, 8.32, 25.82], [4.37, 0.22, 26.02], [1.46, 0.22, 26.03], [5.72, 4.4, 25.97], [2.88, 2.5, 26.38], [2.97, 7.12, 27.08], [0.05, 8.98, 27.34], [1.45, 4.68, 26.87], [4.36, 4.59, 27.05], [2.82, 3.8, 27.63], [1.62, 6.2, 27.76], [4.21, 6.13, 27.95], [0.07, 7.18, 28.14], [2.81, 5.33, 28.8], [2.86, 9.77, 7.41], [5.73, 11.82, 7.93], [4.2, 10.8, 8.19], [1.53, 10.8, 8.19], [2.86, 17.65, 8.87], [4.37, 9.32, 9.29], [1.36, 9.32, 9.29], [0.0, 13.1, 9.23], [2.86, 11.72, 9.02], [2.86, 16.16, 9.84], [5.73, 18.1, 10.3], [1.37, 13.81, 10.13], [4.36, 13.81, 10.14], [2.86, 12.77, 10.41], [1.55, 15.44, 10.92], [4.18, 15.43, 10.92], [5.73, 10.47, 11.35], [5.73, 16.46, 11.32], [2.86, 12.02, 12.21], [2.86, 14.99, 12.13], [1.32, 10.97, 12.5], [4.41, 10.97, 12.5], [0.0, 17.41, 13.02], [1.46, 9.37, 13.32], [4.27, 9.37, 13.32], [2.87, 13.6, 13.36], [0.0, 11.78, 13.38], [0.0, 16.32, 14.38], [2.87, 18.14, 14.4], [4.27, 13.91, 14.44], [1.46, 13.91, 14.44], [0.0, 12.87, 14.75], [4.42, 15.5, 15.28], [1.31, 15.5, 15.28], [2.87, 10.48, 15.53], [2.87, 16.55, 15.54], [0.0, 12.02, 16.47], [0.0, 15.02, 16.48], [4.18, 10.97, 16.73], [1.55, 10.97, 16.73], [2.87, 17.41, 17.27], [4.33, 9.37, 17.57], [1.4, 9.37, 17.57], [0.0, 13.6, 17.61], [2.87, 11.78, 17.63], [2.87, 16.32, 18.63], [0.0, 18.14, 18.65], [1.4, 13.91, 18.69], [4.33, 13.91, 18.69], [2.87, 12.87, 19.0], [1.55, 15.5, 19.53], [4.18, 15.5, 19.53], [0.0, 10.48, 19.78], [0.0, 16.55, 19.79], [2.87, 12.02, 20.72], [2.87, 15.02, 20.73], [1.31, 10.97, 20.98], [4.42, 10.97, 20.98], [0.0, 17.41, 21.52], [1.46, 9.37, 21.82], [4.27, 9.37, 21.82], [2.87, 13.6, 21.86], [0.0, 11.78, 21.88], [0.0, 16.32, 22.88], [2.87, 18.14, 22.9], [4.27, 13.91, 22.94], [1.46, 13.91, 22.94], [0.0, 12.85, 23.25], [4.41, 15.51, 23.76], [1.31, 15.51, 23.77], [2.9, 10.44, 24.16], [2.86, 16.55, 24.07], [0.04, 11.96, 24.97], [5.71, 15.05, 24.93], [4.23, 10.92, 25.37], [1.59, 10.93, 25.38], [2.92, 17.28, 25.87], [4.41, 9.33, 26.2], [1.44, 9.33, 26.21], [0.04, 13.6, 25.98], [2.92, 11.7, 26.39], [3.01, 16.29, 27.33], [0.04, 17.84, 26.87], [1.53, 14.0, 26.79], [4.48, 13.94, 27.09], [2.96, 13.14, 27.38], [1.62, 15.36, 28.0], [4.3, 15.37, 28.33], [0.14, 16.55, 28.18], [2.82, 14.26, 28.84], [1.21, 12.04, 43.06], [2.46, 13.86, 42.24], [4.73, 12.04, 42.13], [0.23, 13.86, 41.29], [3.05, 12.05, 40.39], [1.75, 13.86, 39.38], [5.3, 12.04, 39.28], [4.0, 13.86, 38.41], [1.18, 12.04, 37.5], [2.47, 13.85, 36.55], [4.65, 12.04, 36.47], [0.21, 13.85, 35.52], [3.11, 11.98, 34.63], [1.85, 13.81, 33.77], [5.39, 12.01, 33.66], [4.09, 13.82, 32.67], [1.02, 12.0, 31.66], [2.3, 13.89, 31.05], [4.52, 11.9, 30.73], [5.72, 13.82, 30.07], [1.21, 15.67, 43.06], [2.46, 17.49, 42.24], [4.73, 15.67, 42.13], [0.23, 17.49, 41.29], [3.05, 15.68, 40.39], [1.75, 17.49, 39.38], [5.3, 15.67, 39.28], [4.0, 17.49, 38.41], [1.18, 15.67, 37.5], [2.47, 17.48, 36.55], [4.65, 15.67, 36.47], [0.21, 17.47, 35.52], [3.11, 15.64, 34.64], [1.85, 17.44, 33.78], [5.39, 15.64, 33.73], [4.05, 17.52, 32.66], [1.11, 15.79, 31.79], [2.33, 17.59, 30.92], [4.53, 15.75, 31.0], [0.12, 17.39, 29.81], [1.21, 1.15, 43.06], [2.46, 2.97, 42.24], [4.73, 1.15, 42.13], [0.23, 2.97, 41.29], [3.05, 1.16, 40.39], [1.75, 2.97, 39.38], [5.3, 1.16, 39.28], [4.0, 2.97, 38.41], [1.18, 1.16, 37.5], [2.47, 2.97, 36.55], [4.65, 1.15, 36.47], [0.21, 2.96, 35.52], [3.13, 1.15, 34.6], [1.84, 2.93, 33.7], [5.39, 1.15, 33.57], [4.07, 2.93, 32.54], [1.03, 1.24, 31.58], [2.43, 2.95, 30.74], [4.67, 1.22, 30.42], [0.26, 3.04, 29.68], [1.21, 4.78, 43.06], [2.46, 6.6, 42.24], [4.73, 4.78, 42.13], [0.23, 6.6, 41.29], [3.05, 4.79, 40.39], [1.75, 6.6, 39.38], [5.3, 4.79, 39.28], [4.0, 6.6, 38.41], [1.18, 4.79, 37.5], [2.47, 6.59, 36.55], [4.65, 4.78, 36.47], [0.21, 6.59, 35.52], [3.15, 4.69, 34.61], [1.85, 6.47, 33.78], [5.38, 4.7, 33.62], [4.1, 6.56, 32.62], [1.21, 4.79, 31.71], [2.31, 6.78, 31.01], [4.81, 4.88, 30.7], [0.08, 6.94, 29.96], [1.21, 8.41, 43.06], [2.46, 10.23, 42.24], [4.73, 8.41, 42.13], [0.23, 10.23, 41.29], [3.05, 8.42, 40.39], [1.75, 10.23, 39.38], [5.3, 8.42, 39.28], [4.0, 10.23, 38.41], [1.18, 8.41, 37.5], [2.47, 10.22, 36.55], [4.65, 8.41, 36.47], [0.21, 10.22, 35.52], [3.1, 8.33, 34.62], [1.82, 10.14, 33.76], [5.37, 8.34, 33.7], [3.99, 10.24, 32.68], [1.03, 8.58, 31.72], [2.23, 10.29, 30.73], [4.5, 8.7, 30.86], [0.1, 10.27, 29.57]], "largest_force_eV_per_A": 0.038}, "run_times": ["structure search with the learned potential PET-MAD and D3 (280 atoms): 888 s on 16 vCPUs (AMD EPYC).", "r²SCAN+rVV10 potentials and edges of a bulk crystal in our DFT code (18 atoms): 7 s on 16 vCPUs (AMD EPYC).", "HSE06 band edges of a bulk crystal in our DFT code (18 atoms): 10 s on 16 vCPUs (AMD EPYC).", "r²SCAN+rVV10 relaxation of a slab in our DFT code, 3 runs (100 to 280 atoms): 157 to 3,745 s each on 16 vCPUs (AMD EPYC, Intel Xeon).", "r²SCAN+rVV10 single point of a slab in our DFT code (280 atoms): 306 s on 60 vCPUs (AMD EPYC).", "r²SCAN+rVV10 single point of a slab in our DFT code, 2 runs (100 to 180 atoms): 104 to 123 s each on 16 vCPUs (AMD EPYC)."]}